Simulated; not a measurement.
{"formula": "GaRhS3", "space_group": "Pnma", "property": "Bader charges", "method": {"name": "r²SCAN, with Bader's analysis of the density", "program": "our DFT code", "known_error": "In our tests on over 100 crystals, our DFT code's and VASP's mean charges of an element differed by 0.01 e in the median, and by about 0.3 e at most, in perchlorates, where our DFT code's match a calculation with all the electrons."}, "notes": ["Sites are numbered by element in the order of the structure's list, and are given only where an element's atoms differ by 0.05 e or more.", "A Bader charge is not an oxidation state: in a salt it's usually smaller, and in an alloy it also counts how the atoms share the space.", "Our own script averages the atoms' charges, and gives any maximum of the density on a bond between two like atoms of a non-metal or metalloid to those atoms.", "The remaining notes are on the crystal's structure and ground state.", "The gap in r²SCAN is typically 20 to 30% too narrow, by our tests."], "values": {"mean_charges_e": {"Ga": 1.29, "Rh": 0.63, "S": -0.64}, "charges_of_unlike_sites_e": {"S1": -0.58, "S2": -0.74, "S3": -0.59}, "mean_basin_volumes_Å3": {"Ga": 12.9, "Rh": 14.3, "S": 25.0}}, "structure": {"cell": {"a": 9.698, "b": 3.613, "c": 11.928}, "sites": [["Ga", "4c", 0.2435, 0.25, 0.204], ["Rh", "4c", 0.4058, 0.25, 0.8928], ["S", "4c", 0.2586, 0.25, 0.3941], ["S", "4c", 0.3997, 0.25, 0.6901], ["S", "4c", 0.4351, 0.25, 0.0913]], "relaxed_in": "r²SCAN", "starting_structure": "a guess, made by putting other elements into another crystal's structure, and relaxing or resizing it with learned potentials"}, "ground_state": {"method": "r²SCAN", "program": "our DFT code", "energy_above_hull_meV_per_atom": 0, "magnetic_order": "none"}, "notes_on_the_results": {"notes": ["The basins leave out 2% of the cell, where the density is under 0.001 electrons per bohr³."]}, "run_times": {"this_property": ["Our DFT code, r²SCAN single point with Bader charges (20 atoms, 96 k-points): 43 s on 4 vCPUs (AMD EPYC)."]}}